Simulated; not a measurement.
{"material": "amorphous Si₇₆Y₂₄ oxide", "family": "silicate, aluminate and oxynitride glasses", "design": {"Al": 0, "Mg": 0, "Sr": 0, "La": 0, "Y": 24, "Sc": 0, "Ta": 0, "Ti": 0, "nitrogen": 0}, "nominal_atomic_percent": {"Si": 26.39, "Y": 8.33, "O": 65.28}, "method": "One small cell of this glass, which a learned potential quenched from the melt. r²SCAN in the DFT code relaxed the atoms without spin, in a cell whose volume the potential had set, and HSE06 was run on the result. A gap lies between a cell's highest filled and lowest empty levels at Γ, so tail and defect states count. The formation energy is from the elements' crystals and O₂ and N₂ molecules, with no correction. The quench is many orders of magnitude faster than any real melt's, and the glass has no hydrogen or pores, so a deposited film may be denser or lighter. This composition may crystallise or unmix when it is really melted.", "check_against_measurements": "None of these values has been checked against measurements.", "atoms_in_the_cell": {"O": 51, "Si": 21, "Y": 6}, "shows_crystalline_order": false, "formation_energy_ev_per_atom": -3.085, "r2scan_gap_ev": 4.402, "hse06_gap_ev": 5.466, "relaxation": {"converged": true, "steps": 6, "energy_change_ev": -0.133, "largest_force_left_ev_per_angstrom": 0.035}, "structure_from_the_learned_potential": {"cubic_cell_side_angstrom": 10.444, "positions_angstrom": {"O": [[3.381, 7.726, 7.958], [2.398, 4.463, 3.288], [10.013, 2.776, 9.026], [1.32, 5.621, 7.428], [0.812, 2.658, 4.607], [9.034, 9.146, 10.297], [1.79, 6.919, 9.907], [8.03, 2.705, 7.228], [5.076, 2.626, 3.106], [4.653, 10.423, 2.604], [6.476, 4.83, 3.861], [4.66, 2.702, 9.431], [0.965, 7.988, 5.89], [5.626, 6.665, 2.291], [5.592, 4.237, 0.863], [3.364, 1.836, 1.143], [9.496, 6.869, 6.648], [7.671, 2.941, 2.375], [7.893, 7.324, 8.749], [9.881, 0.776, 1.374], [7.244, 5.784, 6.487], [0.092, 6.833, 2.406], [5.619, 3.648, 6.475], [0.403, 0.229, 9.397], [9.916, 5.09, 0.415], [7.423, 3.13, 9.749], [8.071, 5.832, 1.982], [9.91, 0.474, 4.666], [6.613, 8.315, 0.28], [7.097, 9.905, 8.623], [2.784, 7.345, 2.141], [5.48, 8.811, 6.84], [1.939, 0.098, 5.375], [1.25, 8.803, 3.597], [4.336, 6.688, 10.381], [6.072, 0.983, 6.741], [2.103, 2.184, 9.081], [4.721, 6.236, 6.305], [10.163, 4.249, 2.924], [2.677, 4.138, 0.17], [5.939, 1.544, 0.87], [7.899, 9.551, 6.158], [7.671, 7.387, 4.007], [0.854, 9.023, 1.074], [7.17, 2.422, 4.783], [3.488, 9.078, 10.215], [3.451, 8.315, 5.325], [0.568, 5.431, 4.993], [0.548, 1.493, 7.017], [5.912, 5.252, 8.566], [8.9, 4.938, 8.381]], "Si": [[9.692, 5.515, 1.909], [0.611, 6.404, 6.285], [8.317, 6.241, 7.578], [0.708, 1.186, 5.441], [4.282, 7.77, 6.641], [3.205, 2.667, 10.18], [10.278, 10.052, 0.361], [6.636, 9.923, 7.047], [5.781, 5.197, 6.981], [8.535, 3.347, 8.609], [5.957, 2.913, 10.429], [6.563, 3.242, 3.478], [0.661, 1.597, 8.622], [4.736, 1.439, 1.993], [1.015, 4.229, 4.002], [1.295, 7.95, 2.175], [3.189, 7.628, 9.592], [2.011, 8.948, 5.031], [7.657, 8.771, 9.602], [6.952, 6.243, 3.161], [6.681, 2.422, 6.342]], "Y": [[1.01, 5.02, 9.431], [6.476, 6.071, 10.436], [4.681, 8.617, 1.457], [9.171, 8.633, 4.877], [3.724, 5.299, 1.788], [9.392, 1.962, 3.003]]}}, "structure_relaxed_by_dft": {"cubic_cell_side_angstrom": 10.444, "positions_angstrom": {"O": [[3.406, 7.72, 7.993], [2.414, 4.474, 3.328], [9.93, 2.688, 9.008], [1.348, 5.66, 7.42], [0.832, 2.664, 4.623], [9.101, 9.121, 10.197], [1.8, 6.94, 9.938], [7.969, 2.691, 7.203], [5.056, 2.666, 3.081], [4.593, 0.02, 2.615], [6.514, 4.811, 3.845], [4.638, 2.708, 9.427], [0.927, 8.019, 5.919], [5.688, 6.684, 2.308], [5.608, 4.233, 0.867], [3.33, 1.888, 1.139], [9.467, 6.846, 6.636], [7.686, 2.888, 2.401], [7.883, 7.29, 8.728], [9.848, 0.724, 1.341], [7.203, 5.776, 6.482], [0.145, 6.792, 2.351], [5.565, 3.649, 6.492], [0.522, 0.231, 9.412], [9.968, 4.998, 0.424], [7.383, 3.109, 9.721], [8.115, 5.807, 1.981], [9.904, 0.509, 4.664], [6.66, 8.325, 0.275], [7.107, 9.886, 8.594], [2.827, 7.375, 2.16], [5.501, 8.765, 6.823], [1.933, 0.091, 5.36], [1.23, 8.771, 3.607], [4.349, 6.71, 10.428], [6.008, 0.972, 6.759], [2.03, 2.35, 9.11], [4.679, 6.219, 6.284], [10.19, 4.231, 2.936], [2.746, 4.225, 0.196], [5.9, 1.545, 0.873], [7.873, 9.599, 6.131], [7.72, 7.349, 4.023], [0.878, 9.02, 1.085], [7.087, 2.389, 4.789], [3.504, 9.098, 10.248], [3.422, 8.31, 5.343], [0.569, 5.464, 4.991], [0.591, 1.489, 7.02], [5.86, 5.278, 8.557], [8.88, 4.905, 8.356]], "Si": [[9.724, 5.481, 1.891], [0.6, 6.423, 6.298], [8.291, 6.21, 7.566], [0.712, 1.188, 5.437], [4.263, 7.753, 6.648], [3.202, 2.739, 10.193], [10.317, 10.025, 0.327], [6.607, 9.923, 7.04], [5.74, 5.2, 6.98], [8.496, 3.318, 8.584], [5.934, 2.908, 10.428], [6.554, 3.219, 3.467], [0.664, 1.614, 8.629], [4.69, 1.464, 1.993], [1.033, 4.243, 4.024], [1.323, 7.93, 2.176], [3.212, 7.648, 9.628], [1.987, 8.942, 5.033], [7.684, 8.749, 9.57], [7.0, 6.221, 3.156], [6.609, 2.412, 6.338]], "Y": [[1.086, 5.046, 9.438], [6.452, 6.082, 10.427], [4.719, 8.656, 1.464], [9.155, 8.623, 4.917], [3.771, 5.321, 1.855], [9.45, 1.966, 2.953]]}}, "run_times": ["a learned potential's quench at 7 K/ps in LAMMPS, 4 melts to a run, 4 runs (398 to 403 atoms): 3,924 to 4,207 s each on 4 vCPUs (AMD EPYC).", "a learned potential's quench of 6 small cells in LAMMPS (78 atoms): 181 s on 4 vCPUs (Intel Xeon).", "r²SCAN relaxation, 6 runs (78 to 83 atoms): 26 to 150 s each on 16 vCPUs (AMD EPYC, Intel Xeon).", "r²SCAN single point, 6 runs (78 to 83 atoms): 6 to 22 s each on 16 vCPUs (Intel Xeon).", "HSE06 single point, 6 runs (78 to 83 atoms): 20 to 28 s each on 16 vCPUs (Intel Xeon)."]}